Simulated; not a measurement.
{"material": "Pnma Nb₂C(100) on I-42d CuPN₂(110)", "family": "metals on semiconductors and insulators", "design": {"substrate": "CuPN2", "film": "Nb2C", "fit": 1}, "method": "One abrupt interface between two stoichiometric slabs in vacuum, at 0 K, with the film strained to the substrate. Indices are on the axes of each space group's standard setting. Each crystal was relaxed beforehand in r²SCAN+rVV10 in VASP. The learned potential PET-MAD ranked its faces and endings, and with D3 chose the arrangement, and but for magnetic metals and some other magnets set the film's thinning and inner displacements and each slab's far face, which DFT holds as they are. r²SCAN+rVV10 in our DFT code (PAW, 480 eV, dipole correction) relaxed up to 6 Å on each side of the interface, and the same atoms of each slab alone, for up to three pairs of endings. The values are those of the pair with the highest work of separation less the cost of its two cuts, which is the potential's less what the bare slabs gain in DFT. Band edges are those of the unstrained bulk crystals in HSE06, plus any spin–orbit shift from r²SCAN in VASP, lined up by the atoms' potentials in each slab's middle, and followed to the interface along any field there.", "check_against_measurements": {"summary": "The barriers were compared with published measurements on 249 pairs, whatever face was measured and with a pair's two barriers related by its measured gap, and were 0.45 eV off for electrons and 0.53 for holes (root mean square), with the largest misses on wide gaps. Their differences between two substrates under one metal beat predicting none, though for electrons only narrowly without the gaps of over 5 eV, but those between two metals on one substrate didn't: they were 0.44 eV off against 0.38, though 70% of those measured at 0.2 eV or more had the right sign. The works were compared with those of 62 pairs, mostly from liquid drops on ceramics or glass and then raised by 28% (the median by which the solid metals' calculated surface energies exceed their liquids' measured surface tensions), and were 0.76 J/m² too high on average, most of all on nitrides, SiC and diamond, and their differences were worse than predicting none (1.04 against 0.54 J/m²). The dipole is unchecked. Where two metals' barriers were calculated to differ by 0.65 eV or more, the measured difference was typically a third of that, so a ranking of metals is the calculation's, and may not hold in real contacts. The 25 electron barriers that were calculated at 0.6 eV or less, with 1.5 eV or more for holes, were 0.5 eV too low on average. About a fifth of the library was added after this comparison: most of its magnets, ordered alloys and semimetals, every crystal of over 24 atoms, and those with Pr, Nd or a noble gas. Eleven electron barriers with those metals, seven of them Cr's, were then 0.77 eV off, or 0.43 without Cr on BN, which was 2.2 eV too low. Three more were stopped unfinished.", "properties": {"electron barrier": {"bar": "missed, with an error in a change of substrate of 0.63 eV, against a bar of 0.40 and 1.31 for predicting no change", "least_change_taken_as_resolved": "0.65 eV"}, "hole barrier": {"bar": "missed, with an error in a change of substrate of 0.80 eV, against a bar of 0.40 and 1.71 for predicting no change", "least_change_taken_as_resolved": "0.8 eV"}}, "failed": {"a barrier's change between two metals on one substrate": "an error of 0.44 eV, against a bar of 0.40 and 0.38 for predicting no change", "work of separation": "an error in a change of 1.04 J/m², against a bar of 0.45 and 0.54 for predicting no change"}}, "known_limit": "Against measurements of liquid metals on crystals with a gap, this method's works of separation did worse than predicting no change. They are those of ideal, clean faces, and can be many times the measured ones, above all on diamond, SiC and nitrides. Our DFT code often warns that a k-mesh, which is shifted off Γ, lacks the crystal's symmetry. For 107 bulk crystals with that warning, the HSE06 gaps were within 0.1 eV of VASP's. Its effect on the slabs is untested.", "warnings": ["Nothing tests how far the two crystals would react in time, or whether this interface could be grown. Other faces, endings or oxygen contents can give very different values."], "caution": "Some of these results are doubtful; see the notes after them.", "substrate": {"formula": "CuPN2", "space_group": "I-42d", "lattice_lengths_A": [4.45, 4.45, 7.667], "face": "(110)", "cells_in_the_ending": 1, "outer_planes_before_relaxing": "CuPN, N at 0.5 Å, CuPN at 1.8 Å, N at 2.1 Å", "on_the_relaxed_bare_face": "each element's outermost atom lies at a depth of 0.0 Å for N, 0.2 Å for Cu and 0.9 Å for P", "hse06_gap_eV": 3.29, "r2scan_rvv10_gap_without_spin_orbit_coupling_eV": 2.12, "spin_orbit_coupling_included": true, "bare_ionisation_energy_eV": 6.5, "bare_electron_affinity_eV": 3.21}, "film": {"formula": "Nb2C", "space_group": "Pnma", "lattice_lengths_A": [10.951, 3.088, 4.964], "face": "(100)", "cells_in_the_ending": 1, "outer_planes_before_relaxing": "Nb, C at 0.9 Å, Nb at 1.7 Å, Nb at 2.7 Å", "on_the_relaxed_bare_face": "each element's outermost atom lies at a depth of 0.0 Å for Nb and 0.6 Å for C", "note": "The lattice lengths are the unstrained crystal's, and the bare levels the strained film's.", "bare_work_function_eV": 3.57}, "fit": "5 cells of Nb₂C(100) on 3 of CuPN₂(110), with [02-1] along [001], in 72.4 Å² and 234 atoms; the film is strained by −2.0% and −3.7% in the plane and +2.1% along its normal", "values": {"electron_barrier_eV": 2.15, "hole_barrier_eV": 1.14, "work_of_separation_J_per_m2": 3.55, "shortest_distance_across_A": 1.96, "interface_dipole_eV": -1.79}, "standard_errors": {"electron_barrier_eV": 0.2, "hole_barrier_eV": 0.2, "interface_dipole_eV": 0.2}, "definitions": {"electron_barrier_eV": "The substrate's conduction edge less the Fermi level.", "hole_barrier_eV": "The Fermi level less the substrate's valence edge.", "work_of_separation_J_per_m2": "The energy to part the interface into two relaxed slabs, with the film still strained.", "shortest_distance_across_A": "The shortest distance between an atom of the substrate and one of the film.", "interface_dipole_eV": "How far joining raises the film's levels against the substrate's, from where a common vacuum level puts them.", "standard_errors": "Rough allowances for tied endings, a field in a slab, charge in r²SCAN's bands or a semimetal's gap on the k-mesh. They aren't statistical, and leave out the method's own error."}, "search": ["the learned potential PET-MAD, with D3's dispersion, relaxed 64 placings of 2 pairs of endings, and has a work of separation of 3.50 J/m² for this one", "CuPN₂ ends, before relaxing and in one cell of its face, in CuPN, N at 0.5 Å, CuPN at 1.8 Å, N at 2.1 Å", "Nb₂C ends, before relaxing and in one cell of its face, in Nb, C at 0.9 Å, Nb at 1.7 Å, Nb at 2.7 Å"], "other_endings": ["in the same DFT with Nb₂C ending in another arrangement of the same planes, which ranks 0.25 J/m² behind: electron barrier 2.09 eV, hole barrier 1.20 eV, dipole −1.80 eV and work of separation 3.43 J/m², with a bare work function of 3.50 eV for Nb₂C and Nb–N nearest across (its joined cell's furthest atom, of N, moved 0.37 Å)"], "bonding": "shortest distance across 1.96 Å (Nb–N, the film's atom first); contacts within 1.17 times their covalent radii and 0.7 Å of both atoms' shortest: Nb–N 5.5 per nm² at 1.96–2.37 Å, C–Cu 2.8 per nm² at 2.04–2.08 Å, Nb–P 4.1 per nm² at 2.40–2.53 Å, Nb–Cu 1.4 per nm² at 2.66 Å", "structure": {"cell_A": [[-5.926, 4.864, 0.0], [-3.026, -9.729, 0.0], [0.0, 0.0, 50.4]], "symbols": "N Cu P N N Cu P N N Cu P N N Cu P N N Cu P N N Cu P N N Cu P N N Cu P N N Cu P N N Cu P N N Cu P N N Cu P N N Cu P N N Cu P N N Cu P N N Cu P N N Cu P N N Cu P N N Cu P N N Cu P N N Cu P N N Cu P N N Cu P N N Cu P N N Cu P N N Cu P N N Cu P N N Cu P N N Cu P N N Cu P N N Cu P N N Cu P N N Cu P N N Cu P N N Cu P N N Cu P N Nb C Nb Nb C Nb Nb C Nb Nb C Nb Nb C Nb Nb C Nb Nb C Nb Nb C Nb Nb C Nb Nb C Nb Nb C Nb Nb C Nb Nb C Nb Nb C Nb Nb C Nb Nb C Nb Nb C Nb Nb C Nb Nb C Nb Nb C Nb Nb C Nb Nb C Nb Nb C Nb Nb C Nb Nb C Nb Nb C Nb Nb C Nb Nb C Nb Nb C Nb Nb C Nb", "substrate_atoms": 144, "positions_from_the_learned_potential_A": [[-2.81, -1.62, 7.53], [-4.22, -2.79, 7.82], [-2.4, -0.41, 8.38], [-5.91, 0.34, 8.29], [-2.45, -4.36, 9.32], [-1.96, -2.36, 9.33], [-4.97, -0.01, 9.6], [-6.02, 3.24, 9.86], [-5.55, 0.81, 10.92], [-2.48, -0.02, 11.14], [-4.47, -2.43, 11.16], [-2.89, -2.04, 11.39], [-6.34, 2.84, 12.48], [-4.96, -0.0, 12.71], [-2.0, -2.43, 12.71], [-2.08, -4.05, 12.98], [-2.57, -1.62, 14.02], [-4.48, -2.43, 14.29], [-2.48, -0.0, 14.29], [-5.87, 0.4, 14.55], [-2.42, -4.46, 15.59], [-2.0, -2.43, 15.86], [-4.96, -0.0, 15.86], [-6.01, 3.25, 16.12], [-5.53, 0.81, 17.17], [-2.48, -0.0, 17.43], [-4.48, -2.43, 17.43], [-2.91, -2.03, 17.7], [-6.35, 2.83, 18.74], [-4.96, -0.0, 19.01], [-2.0, -2.43, 19.01], [-2.08, -4.05, 19.27], [-2.57, -1.62, 20.31], [-4.47, -2.43, 20.56], [-2.48, 0.01, 20.6], [-5.86, 0.42, 20.83], [-2.4, -4.44, 21.9], [-1.99, -2.42, 22.14], [-4.92, -0.0, 22.15], [-6.03, 3.25, 22.39], [-5.53, 0.79, 23.46], [-1.37, -0.11, 24.96], [-4.47, -2.47, 23.68], [-2.9, -2.08, 23.91], [-6.37, 2.82, 24.99], [-3.77, -5.29, 26.52], [-2.06, -2.54, 25.25], [-2.2, -4.16, 25.69], [-6.8, -6.48, 7.53], [-5.19, 2.08, 7.82], [-6.39, -5.27, 8.38], [-0.95, 0.34, 8.29], [-3.41, 0.5, 9.32], [-5.95, -7.23, 9.33], [-0.01, -0.01, 9.6], [-4.09, -6.49, 9.86], [-3.62, -8.92, 10.92], [-6.48, -4.88, 11.14], [-5.44, 2.44, 11.16], [-3.86, 2.83, 11.39], [-4.41, -6.89, 12.48], [-5.93, 4.86, 12.71], [-2.96, 2.43, 12.71], [-3.05, 0.81, 12.98], [-6.56, -6.48, 14.02], [-5.44, 2.43, 14.29], [-6.47, -4.86, 14.29], [-0.91, 0.4, 14.55], [-3.39, 0.4, 15.59], [-2.96, 2.43, 15.86], [-8.95, -4.86, 15.86], [-4.08, -6.48, 16.12], [-3.6, -8.91, 17.17], [-6.47, -4.86, 17.43], [-5.44, 2.43, 17.43], [-3.87, 2.83, 17.7], [-4.42, -6.89, 18.74], [-8.95, -4.86, 19.01], [-5.99, -7.3, 19.01], [-3.05, 0.81, 19.27], [-6.56, -6.48, 20.31], [-5.44, 2.44, 20.58], [-6.46, -4.86, 20.58], [-0.89, 0.41, 20.82], [-3.37, 0.41, 21.88], [-5.94, -7.33, 22.12], [-3.02, -9.7, 22.16], [-4.07, -6.48, 22.35], [-3.58, -8.87, 23.44], [-6.44, -4.91, 23.79], [-5.44, 2.41, 23.68], [-3.85, 2.82, 23.88], [-4.36, -6.82, 24.99], [-4.47, -0.32, 25.52], [-5.94, -7.26, 25.2], [-2.98, 0.87, 25.76], [-7.77, -1.62, 7.53], [-3.26, -7.65, 7.82], [-7.36, -0.41, 8.38], [-4.94, -4.52, 8.29], [-7.41, -4.36, 9.32], [-6.92, -2.36, 9.33], [-4.0, -4.87, 9.6], [-5.05, -1.62, 9.86], [-4.58, -4.05, 10.92], [-7.44, -0.02, 11.14], [-3.51, -7.29, 11.16], [-7.85, -2.04, 11.39], [-5.38, -2.02, 12.48], [-3.99, -4.86, 12.71], [-6.96, -2.43, 12.71], [-7.04, -4.05, 12.98], [-7.53, -1.62, 14.02], [-3.51, -7.3, 14.29], [-7.44, -0.0, 14.29], [-4.9, -4.46, 14.55], [-7.38, -4.46, 15.59], [-6.96, -2.43, 15.86], [-3.99, -4.86, 15.86], [-5.05, -1.62, 16.12], [-4.56, -4.05, 17.17], [-7.44, -0.0, 17.43], [-3.51, -7.3, 17.43], [-7.87, -2.03, 17.7], [-5.39, -2.03, 18.74], [-3.99, -4.86, 19.01], [-6.96, -2.43, 19.01], [-7.04, -4.05, 19.27], [-7.53, -1.62, 20.31], [-3.5, -7.3, 20.57], [-7.43, 0.01, 20.59], [-4.88, -4.46, 20.8], [-7.36, -4.45, 21.89], [-6.94, -2.42, 22.14], [-3.98, -4.85, 22.14], [-5.03, -1.63, 22.35], [-4.61, -4.07, 23.41], [-7.38, 0.0, 23.98], [-3.47, -7.26, 23.7], [-7.83, -1.96, 23.9], [-5.34, -1.96, 24.95], [-5.58, 3.45, 26.73], [-6.91, -2.44, 25.26], [-6.95, -4.07, 25.43], [-5.15, 0.57, 42.87], [-4.2, 2.28, 42.26], [-2.66, 1.06, 41.37], [-5.38, 2.02, 40.27], [-6.33, 0.32, 39.41], [-3.09, 2.51, 38.57], [-5.18, 0.55, 37.53], [-4.97, -6.99, 36.66], [-2.89, 1.04, 35.77], [-5.56, 2.01, 34.72], [-4.04, 0.8, 33.83], [-3.08, 2.5, 32.97], [-5.17, 0.56, 31.93], [-4.21, 2.28, 31.09], [-2.68, 1.05, 30.24], [-5.36, 2.03, 29.18], [-6.25, 0.36, 28.27], [-3.05, 2.44, 27.58], [-5.73, 3.49, 42.87], [-7.8, -4.54, 42.26], [-6.27, -5.75, 41.37], [-3.06, -9.65, 40.27], [-0.99, -1.63, 39.41], [-6.7, -4.3, 38.57], [-5.76, 3.46, 37.53], [-5.55, -4.07, 36.66], [-6.5, -5.77, 35.77], [-0.22, 0.06, 34.72], [-4.62, 3.71, 33.83], [-6.69, -4.31, 32.97], [-5.75, 3.49, 31.94], [-7.82, -4.54, 31.07], [-6.28, -5.75, 30.23], [-8.92, -4.79, 29.11], [-0.94, -1.61, 28.29], [-6.62, -4.28, 27.36], [-4.57, -2.35, 42.87], [-3.62, -0.64, 42.26], [-2.08, -1.85, 41.37], [-4.8, -0.9, 40.27], [-5.75, -2.6, 39.41], [-2.51, -0.41, 38.57], [-4.6, -2.37, 37.53], [-1.37, -0.18, 36.66], [-2.31, -1.88, 35.77], [-4.98, -0.91, 34.72], [-3.46, -2.12, 33.83], [-2.5, -0.42, 32.97], [-4.61, -2.35, 31.92], [-3.65, -0.65, 31.07], [-2.11, -1.85, 30.24], [-4.72, -0.88, 29.07], [-5.72, -2.59, 28.25], [-2.39, -0.37, 27.4], [-3.99, -5.27, 42.87], [-3.04, -3.56, 42.26], [-1.5, -4.77, 41.37], [-4.22, -3.81, 40.27], [-5.17, -5.52, 39.41], [-1.93, -3.33, 38.57], [-4.02, -5.29, 37.53], [-6.71, 1.77, 36.66], [-1.73, -4.8, 35.77], [-4.4, -3.83, 34.72], [-2.88, -5.04, 33.83], [-1.92, -3.34, 32.97], [-4.02, -5.28, 31.93], [-3.07, -3.57, 31.08], [-1.53, -4.79, 30.25], [-4.21, -3.82, 29.13], [-5.09, -5.52, 28.12], [-1.93, -3.34, 27.59], [-3.41, -8.19, 42.87], [-2.46, -6.48, 42.26], [-6.85, -2.83, 41.37], [-3.64, -6.73, 40.27], [-4.59, -8.44, 39.41], [-7.28, -1.39, 38.57], [-3.44, -8.21, 37.53], [-6.13, -1.15, 36.66], [-7.08, -2.86, 35.77], [-3.82, -6.75, 34.72], [-8.22, -3.1, 33.83], [-7.27, -1.4, 32.97], [-3.43, -8.2, 31.93], [-2.49, -6.49, 31.07], [-6.89, -2.83, 30.18], [-3.58, -6.72, 29.09], [-4.51, -8.45, 28.31], [-7.15, -1.3, 27.47]], "relaxed_positions_A": [[-2.81, -1.62, 7.53], [-4.22, -2.79, 7.82], [-2.4, -0.41, 8.38], [-5.91, 0.34, 8.29], [-2.45, -4.36, 9.32], [-1.96, -2.36, 9.33], [-4.97, -0.01, 9.6], [-6.02, 3.24, 9.86], [-5.55, 0.81, 10.92], [-2.48, -0.02, 11.14], [-4.47, -2.43, 11.16], [-2.89, -2.04, 11.39], [-6.34, 2.84, 12.48], [-4.96, 0.0, 12.71], [-2.0, -2.43, 12.71], [-2.08, -4.05, 12.98], [-2.57, -1.62, 14.02], [-4.48, -2.43, 14.29], [-2.48, 0.0, 14.29], [-5.87, 0.4, 14.55], [-2.42, -4.46, 15.59], [-2.0, -2.43, 15.86], [-4.96, 0.0, 15.86], [-6.01, 3.25, 16.12], [-5.53, 0.81, 17.17], [-2.48, 0.0, 17.43], [-4.48, -2.43, 17.43], [-2.91, -2.03, 17.7], [-6.35, 2.83, 18.74], [-4.96, 0.0, 19.01], [-2.0, -2.43, 19.01], [-2.08, -4.05, 19.27], [-2.57, -1.62, 20.31], [-4.47, -2.43, 20.57], [-2.48, 0.01, 20.6], [-5.86, 0.41, 20.85], [-2.41, -4.45, 21.9], [-2.0, -2.43, 22.15], [-4.93, -0.0, 22.16], [-6.04, 3.25, 22.41], [-5.53, 0.78, 23.49], [-1.39, -0.13, 24.98], [-4.47, -2.47, 23.7], [-2.9, -2.09, 23.96], [-6.38, 2.82, 25.02], [-3.8, -5.25, 26.51], [-2.06, -2.56, 25.29], [-2.17, -4.21, 25.75], [-6.8, -6.48, 7.53], [-5.19, 2.08, 7.82], [-6.39, -5.27, 8.38], [-0.95, 0.34, 8.29], [-3.41, 0.5, 9.32], [-5.95, -7.23, 9.33], [-0.01, -0.01, 9.6], [-4.09, -6.49, 9.86], [-3.62, -8.92, 10.92], [-6.48, -4.88, 11.14], [-5.44, 2.44, 11.16], [-3.86, 2.83, 11.39], [-4.41, -6.89, 12.48], [-5.93, 4.86, 12.71], [-2.96, 2.43, 12.71], [-3.05, 0.81, 12.98], [-6.56, -6.48, 14.02], [-5.44, 2.43, 14.29], [-6.47, -4.86, 14.29], [-0.91, 0.4, 14.55], [-3.39, 0.4, 15.59], [-2.96, 2.43, 15.86], [-8.95, -4.86, 15.86], [-4.08, -6.48, 16.12], [-3.6, -8.91, 17.17], [-6.47, -4.86, 17.43], [-5.44, 2.43, 17.43], [-3.87, 2.83, 17.7], [-4.42, -6.89, 18.74], [-8.95, -4.86, 19.01], [-5.99, -7.3, 19.01], [-3.05, 0.81, 19.27], [-6.56, -6.48, 20.31], [-5.44, 2.44, 20.59], [-6.47, -4.86, 20.58], [-0.9, 0.4, 20.83], [-3.38, 0.42, 21.89], [-5.95, -7.33, 22.14], [-3.04, -9.7, 22.17], [-4.07, -6.48, 22.38], [-3.59, -8.88, 23.47], [-6.46, -4.88, 23.74], [-5.45, 2.41, 23.69], [-3.87, 2.83, 23.91], [-4.39, -6.81, 25.01], [-4.49, -0.28, 25.49], [-5.96, -7.23, 25.23], [-2.99, 0.88, 25.8], [-7.77, -1.62, 7.53], [-3.26, -7.65, 7.82], [-7.36, -0.41, 8.38], [-4.94, -4.52, 8.29], [-7.41, -4.36, 9.32], [-6.92, -2.36, 9.33], [-4.0, -4.87, 9.6], [-5.05, -1.62, 9.86], [-4.58, -4.05, 10.92], [-7.44, -0.02, 11.14], [-3.51, -7.29, 11.16], [-7.85, -2.04, 11.39], [-5.38, -2.02, 12.48], [-3.99, -4.86, 12.71], [-6.96, -2.43, 12.71], [-7.04, -4.05, 12.98], [-7.53, -1.62, 14.02], [-3.51, -7.3, 14.29], [-7.44, 0.0, 14.29], [-4.9, -4.46, 14.55], [-7.38, -4.46, 15.59], [-6.96, -2.43, 15.86], [-3.99, -4.86, 15.86], [-5.05, -1.62, 16.12], [-4.56, -4.05, 17.17], [-7.44, 0.0, 17.43], [-3.51, -7.3, 17.43], [-7.87, -2.03, 17.7], [-5.39, -2.03, 18.74], [-3.99, -4.86, 19.01], [-6.96, -2.43, 19.01], [-7.04, -4.05, 19.27], [-7.53, -1.62, 20.31], [-3.51, -7.3, 20.58], [-7.43, 0.01, 20.6], [-4.89, -4.46, 20.81], [-7.38, -4.46, 21.89], [-6.95, -2.43, 22.16], [-3.99, -4.85, 22.15], [-5.03, -1.63, 22.37], [-4.6, -4.07, 23.43], [-7.41, 0.03, 23.95], [-3.48, -7.26, 23.72], [-7.84, -1.97, 23.94], [-5.34, -1.97, 24.98], [-5.59, 3.5, 26.77], [-6.92, -2.46, 25.28], [-6.92, -4.09, 25.44], [-5.15, 0.56, 42.94], [-4.2, 2.27, 42.33], [-2.66, 1.05, 41.44], [-5.38, 2.01, 40.33], [-6.33, 0.31, 39.48], [-3.09, 2.5, 38.63], [-5.18, 0.54, 37.6], [-4.97, -7.0, 36.73], [-2.89, 1.03, 35.84], [-5.56, 2.0, 34.79], [-4.04, 0.79, 33.9], [-3.08, 2.49, 33.03], [-5.16, 0.55, 31.98], [-4.19, 2.27, 31.13], [-2.66, 1.03, 30.29], [-5.34, 2.02, 29.21], [-6.25, 0.34, 28.34], [-3.06, 2.4, 27.62], [-5.73, 3.48, 42.94], [-7.8, -4.54, 42.33], [-6.27, -5.76, 41.44], [-3.06, -9.66, 40.33], [-0.99, -1.64, 39.48], [-6.7, -4.31, 38.63], [-5.76, 3.45, 37.6], [-5.55, -4.08, 36.73], [-6.5, -5.78, 35.84], [-0.22, 0.05, 34.79], [-4.62, 3.7, 33.9], [-6.69, -4.32, 33.03], [-5.74, 3.48, 31.98], [-7.79, -4.55, 31.12], [-6.25, -5.75, 30.29], [-8.9, -4.8, 29.14], [-0.93, -1.63, 28.35], [-6.62, -4.31, 27.36], [-4.57, -2.36, 42.94], [-3.62, -0.65, 42.33], [-2.08, -1.86, 41.44], [-4.8, -0.9, 40.33], [-5.75, -2.61, 39.48], [-2.51, -0.42, 38.63], [-4.6, -2.38, 37.6], [-1.37, -0.19, 36.73], [-2.31, -1.89, 35.84], [-4.98, -0.92, 34.79], [-3.46, -2.13, 33.9], [-2.5, -0.43, 33.03], [-4.6, -2.37, 31.97], [-3.65, -0.67, 31.12], [-2.09, -1.86, 30.3], [-4.71, -0.9, 29.1], [-5.73, -2.6, 28.29], [-2.38, -0.4, 27.43], [-3.99, -5.28, 42.94], [-3.04, -3.57, 42.33], [-1.5, -4.78, 41.44], [-4.22, -3.82, 40.33], [-5.17, -5.53, 39.48], [-1.93, -3.34, 38.63], [-4.02, -5.3, 37.6], [-6.71, 1.76, 36.73], [-1.73, -4.81, 35.84], [-4.4, -3.84, 34.79], [-2.88, -5.05, 33.9], [-1.92, -3.35, 33.03], [-4.0, -5.29, 31.97], [-3.05, -3.58, 31.11], [-1.5, -4.79, 30.3], [-4.22, -3.84, 29.15], [-5.07, -5.53, 28.14], [-1.94, -3.34, 27.64], [-3.41, -8.2, 42.94], [-2.46, -6.49, 42.33], [-6.85, -2.84, 41.44], [-3.64, -6.74, 40.33], [-4.59, -8.45, 39.48], [-7.28, -1.4, 38.63], [-3.44, -8.22, 37.6], [-6.13, -1.16, 36.73], [-7.08, -2.87, 35.84], [-3.82, -6.76, 34.79], [-8.22, -3.11, 33.9], [-7.27, -1.41, 33.03], [-3.42, -8.21, 31.97], [-2.47, -6.5, 31.12], [-6.86, -2.84, 30.24], [-3.58, -6.73, 29.12], [-4.53, -8.47, 28.4], [-7.16, -1.3, 27.51]], "largest_force_eV_per_A": 0.063}, "notes_on_the_results": {"warnings": ["The Fermi level has reached r²SCAN's own valence band, whose carriers hold it back, so the barriers are less sure. The edges are read just behind the relaxed atoms.", "The joined cell has rearranged, moving an atom of Cu in CuPN₂ by 2.0 Å, and another search could end elsewhere.", "The crystals have begun to react or mix, and the values include that. These atoms have lost at least half of their shortest bonds to their own crystal, and are bonded to the other: 1 Cu of CuPN₂ (from N to C)."]}, "run_times": ["structure search with the learned potential PET-MAD and D3 (234 atoms): 1,016 s on 16 vCPUs (AMD EPYC).", "r²SCAN+rVV10 potentials and edges of a bulk crystal in our DFT code (8 atoms): 6 s on 16 vCPUs (AMD EPYC).", "HSE06 band edges of a bulk crystal in our DFT code (8 atoms): 8 s on 16 vCPUs (AMD EPYC).", "r²SCAN+rVV10 relaxation of a slab in our DFT code, 5 runs (90 to 234 atoms): 89 to 713 s each on 16 vCPUs (AMD EPYC, Intel Xeon).", "r²SCAN+rVV10 single point of a slab in our DFT code, 2 runs (234 atoms): 638 to 865 s each on 60 vCPUs (AMD EPYC, Intel Xeon).", "r²SCAN+rVV10 single point of a slab in our DFT code, 3 runs (90 to 144 atoms): 139 to 191 s each on 16 vCPUs (AMD EPYC)."]}